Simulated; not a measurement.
{"series": "On chlorinated monoclinic HfO₂(-111), with 9.2 Cl per nm², one Hf atom takes one CH₃CN after another", "what_changes": "their number", "about": "These values are gathered from the members' own records, and the series may have further members that aren't given here. A pair of members is compared in the methods that have both. The methods disagree on it if two put it in opposite orders, each by more than any stated margin, and it's otherwise too close to tell if one is within that margin. Signs are counted likewise. A percentage is null where the mean size is within the margin. Agreement between methods doesn't show that they're right.", "quantities": [{"quantity": "the energy to take up the last ligand, in eV", "methods_and_checks": ["A model of a step in thermal atomic layer etching. Materials and reagents are varied systematically, so this pair needn't be a known or workable etch. Each value is the energy of its equation's right side less the left, so a large positive one is a very unfavourable step. What isn't in square brackets is a gas. Each gas is the one written molecule, though some would condense or form dimers, as those of Al and Ga do strongly. Plane-wave PAW DFT, with no zero-point terms. Learned potentials proposed the structures, r²SCAN+rVV10 converged them, and any other method is a single point on those. RPBE has no dispersion term, so can put a state that dispersion binds, as it does a large adsorbed molecule, far too high. This sort of step hasn't been checked against measurements on surfaces. With two or more ligands on the atom, one search alone can miss a far lower form. "], "members": [{"member": "1", "note": "[surface] + CH₃CN → [Hf with 1 CH₃CN]. It starts from a rebuilt surface, 0.76 eV below the prepared one in r²SCAN+rVV10, in which the Hf atom has already come out onto the surface, 3.2 Å from its site, and has 5 Cl and 1 O as neighbours. Some O and Cl have also changed sites. Its own record lists a doubt.", "r²SCAN+rVV10": -0.66, "HSE06-D3(BJ)": -0.62, "rev-vdW-DF2": -0.56, "RPBE": 0.04, "ωB97M-V": -0.68}, {"member": "2", "note": "[Hf with 1 CH₃CN] + CH₃CN → [Hf with 2 CH₃CN]. It starts from a rebuilt surface, 0.76 eV below the prepared one in r²SCAN+rVV10, in which the Hf atom has already come out onto the surface, 3.2 Å from its site, and has 5 Cl and 1 O as neighbours. Some O and Cl have also changed sites. With 2 CH₃CN, 1 of the surface's own O has changed site. That state's energy includes this, on which the methods can differ much. With 2 CH₃CN, the Hf atom has moved 3.3 Å from its place in the rebuilt surface. By a learned potential, the surface with 2 CH₃CN on its Hf atom is metastable by about 0.3 eV. Its own record lists a doubt.", "r²SCAN+rVV10": -0.7, "HSE06-D3(BJ)": -0.73, "rev-vdW-DF2": -0.55, "RPBE": 0.5, "ωB97M-V": -0.67}], "agreement": {"margin": 0.03, "all methods but RPBE": {"on_each_member's_sign": {"agree": 2, "disagree": 0}, "on_each_pair's_order": {"agree": 0, "disagree": 0, "too_close_to_tell": 1}}, "all methods": {"on_each_member's_sign": {"agree": 0, "disagree": 2}, "on_each_pair's_order": {"agree": 0, "disagree": 1}}, "HSE06-D3(BJ) against r²SCAN+rVV10": {"on_each_member's_sign": {"agree": 2, "disagree": 0}, "on_each_pair's_order": {"agree": 1, "disagree": 0}, "mean_difference": 0.005, "mean_absolute_difference_as_percent_of_the_mean_size": 5.1, "mean_absolute_difference_in_changes_between_members_as_percent_of_their_mean_size": 175.0}, "rev-vdW-DF2 against r²SCAN+rVV10": {"on_each_member's_sign": {"agree": 2, "disagree": 0}, "on_each_pair's_order": {"agree": 0, "disagree": 0, "too_close_to_tell": 1}, "mean_difference": 0.125, "mean_absolute_difference_as_percent_of_the_mean_size": 18.4, "mean_absolute_difference_in_changes_between_members_as_percent_of_their_mean_size": 125.0}, "ωB97M-V against r²SCAN+rVV10": {"on_each_member's_sign": {"agree": 2, "disagree": 0}, "on_each_pair's_order": {"agree": 0, "disagree": 0, "too_close_to_tell": 1}, "mean_difference": 0.005, "mean_absolute_difference_as_percent_of_the_mean_size": 3.7, "mean_absolute_difference_in_changes_between_members_as_percent_of_their_mean_size": 125.0}, "RPBE against r²SCAN+rVV10": {"on_each_member's_sign": {"agree": 0, "disagree": 2}, "on_each_pair's_order": {"agree": 0, "disagree": 1}, "mean_difference": 0.95, "mean_absolute_difference_as_percent_of_the_mean_size": 139.7, "mean_absolute_difference_in_changes_between_members_as_percent_of_their_mean_size": 1250.0}}}, {"quantity": "the energy for the atom to leave with its ligands, in eV", "methods_and_checks": ["A model of a step in thermal atomic layer etching. Materials and reagents are varied systematically, so this pair needn't be a known or workable etch. Each value is the energy of its equation's right side less the left, so a large positive one is a very unfavourable step. What isn't in square brackets is a gas. Each gas is the one written molecule, though some would condense or form dimers, as those of Al and Ga do strongly. Plane-wave PAW DFT, with no zero-point terms. Learned potentials proposed the structures, r²SCAN+rVV10 converged them, and any other method is a single point on those. RPBE has no dispersion term, so can put a state that dispersion binds, as it does a large adsorbed molecule, far too high. This sort of step hasn't been checked against measurements on surfaces. With two or more ligands on the atom, one search alone can miss a far lower form. "], "members": [{"member": "1", "note": "[Hf with 1 CH₃CN] → [vacancy] + HfCl₄(CH₃CN). It starts from a rebuilt surface, 0.76 eV below the prepared one in r²SCAN+rVV10, in which the Hf atom has already come out onto the surface, 3.2 Å from its site, and has 5 Cl and 1 O as neighbours. Some O and Cl have also changed sites. Around the vacancy, 1 of the surface's own O has changed site. That state's energy includes this, on which the methods can differ much. Its own record lists a doubt.", "r²SCAN+rVV10": 2.16, "HSE06-D3(BJ)": 2.42, "rev-vdW-DF2": 1.74, "RPBE": -0.4, "ωB97M-V": 2.44}, {"member": "2", "note": "[Hf with 2 CH₃CN] → [vacancy] + HfCl₄(CH₃CN)₂. It starts from a rebuilt surface, 0.76 eV below the prepared one in r²SCAN+rVV10, in which the Hf atom has already come out onto the surface, 3.2 Å from its site, and has 5 Cl and 1 O as neighbours. Some O and Cl have also changed sites. With 2 CH₃CN, 1 of the surface's own O has changed site. That state's energy includes this, on which the methods can differ much. With 2 CH₃CN, the Hf atom has moved 3.3 Å from its place in the rebuilt surface. Around the vacancy, 1 of the surface's own O has changed site. That state's energy includes this, on which the methods can differ much. By a learned potential, the surface with 2 CH₃CN on its Hf atom is metastable by about 0.3 eV. Its own record lists a doubt.", "r²SCAN+rVV10": 2.22, "HSE06-D3(BJ)": 2.55, "rev-vdW-DF2": 1.75, "ωB97M-V": 2.48}]}, {"quantity": "the energy of the whole removal from this site, in eV", "methods_and_checks": ["A model of a step in thermal atomic layer etching. Materials and reagents are varied systematically, so this pair needn't be a known or workable etch. Each value is the energy of its equation's right side less the left, so a large positive one is a very unfavourable step. What isn't in square brackets is a gas. Each gas is the one written molecule, though some would condense or form dimers, as those of Al and Ga do strongly. Plane-wave PAW DFT, with no zero-point terms. Learned potentials proposed the structures, r²SCAN+rVV10 converged them, and any other method is a single point on those. RPBE has no dispersion term, so can put a state that dispersion binds, as it does a large adsorbed molecule, far too high. This sort of step hasn't been checked against measurements on surfaces. With two or more ligands on the atom, one search alone can miss a far lower form. "], "members": [{"member": "1", "note": "[surface] + CH₃CN → [vacancy] + HfCl₄(CH₃CN). It starts from a rebuilt surface, 0.76 eV below the prepared one in r²SCAN+rVV10, in which the Hf atom has already come out onto the surface, 3.2 Å from its site, and has 5 Cl and 1 O as neighbours. Some O and Cl have also changed sites. Around the vacancy, 1 of the surface's own O has changed site. That state's energy includes this, on which the methods can differ much. Its own record lists a doubt.", "r²SCAN+rVV10": 1.51, "HSE06-D3(BJ)": 1.79, "rev-vdW-DF2": 1.18, "ωB97M-V": 1.76}, {"member": "2", "note": "[surface] + 2 CH₃CN → [vacancy] + HfCl₄(CH₃CN)₂. It starts from a rebuilt surface, 0.76 eV below the prepared one in r²SCAN+rVV10, in which the Hf atom has already come out onto the surface, 3.2 Å from its site, and has 5 Cl and 1 O as neighbours. Some O and Cl have also changed sites. Around the vacancy, 1 of the surface's own O has changed site. That state's energy includes this, on which the methods can differ much. Its own record lists a doubt.", "r²SCAN+rVV10": 0.86, "HSE06-D3(BJ)": 1.2, "rev-vdW-DF2": 0.63}]}]}